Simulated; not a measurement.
{"material": "Pm-3m KZnF₃(110) on Fm-3m CaF₂(110)", "family": "junctions of semiconductors and insulators", "design": {"substrate": "CaF2", "film": "KZnF3", "fit": 1}, "method": "One abrupt interface between two stoichiometric slabs in vacuum, at 0 K, with the film strained to the substrate. Indices are on the axes of each space group's standard setting. Each crystal was relaxed beforehand in r²SCAN+rVV10 in VASP. The learned potential PET-MAD ranked its faces and endings, and with D3 chose the arrangement, and but for magnetic metals and some other magnets set the film's thinning and inner displacements and each slab's far face, which DFT holds as they are. r²SCAN+rVV10 in our DFT code (PAW, 480 eV, dipole correction) relaxed up to 6 Å on each side of the interface, and the same atoms of each slab alone, for up to three pairs of endings. The values are those of the pair with the highest work of separation less the cost of its two cuts, which is the potential's less what the bare slabs gain in DFT. Band edges are those of the unstrained bulk crystals in HSE06, plus any spin–orbit shift from r²SCAN in VASP, lined up by the atoms' potentials in each slab's middle, and followed to the interface along any field there.", "check_against_measurements": {"summary": "The valence offsets were compared with published measurements on 103 pairs, whatever face was measured, and the conduction offsets on 40, many of them derived from measured gaps. They were 0.91 and 0.93 eV off (root mean square). Half of the valence offsets were within 0.38 eV, but 19 missed by over 1 eV, and the worst by 3.9 eV. Sorted afterwards, those with a face that is said to be made neutral by a partly filled plane, or with a warning of a field, did no better than predicting no change, and those with a gap of over 6 eV were about 1.2 eV off. The work and the dipole are unchecked. About a fifth of the library was added after this comparison: most of its magnets, ordered alloys and semimetals, every crystal of over 24 atoms, and those with Pr, Nd or a noble gas.", "properties": {"valence offset": {"bar": "missed, with a mean error in a change of 0.92 eV, against a bar of 0.35 and 1.76 for predicting no change", "least_change_taken_as_resolved": "0.95 eV"}, "conduction offset": {"bar": "missed, with a mean error in a change of 0.70 eV, against a bar of 0.35 and 1.42 for predicting no change", "least_change_taken_as_resolved": "0.95 eV"}}}, "known_limit": "Our DFT code often warns that a k-mesh, which is shifted off Γ, lacks the crystal's symmetry. For 107 bulk crystals with that warning, the HSE06 gaps were within 0.1 eV of VASP's. Its effect on the slabs is untested.", "warnings": ["Nothing tests how far the two crystals would react in time, or whether this interface could be grown. Other faces, endings or oxygen contents can give very different values."], "caution": "Some of these results are doubtful; see the notes after them.", "substrate": {"formula": "CaF2", "space_group": "Fm-3m", "lattice_lengths_A": [5.427, 5.427, 5.427], "face": "(110)", "cells_in_the_ending": 1, "outer_planes_before_relaxing": "CaF₂, CaF₂ at 1.9 Å", "on_the_relaxed_bare_face": "each element's outermost atom lies at a depth of 0.0 Å for F and 0.2 Å for Ca", "hse06_gap_eV": 9.49, "r2scan_rvv10_gap_without_spin_orbit_coupling_eV": 7.94, "spin_orbit_coupling_included": false, "bare_ionisation_energy_eV": 8.77, "bare_electron_affinity_eV": -0.72}, "film": {"formula": "KZnF3", "space_group": "Pm-3m", "lattice_lengths_A": [4.034, 4.034, 4.034], "face": "(110)", "cells_in_the_ending": 1, "outer_planes_before_relaxing": "F, KZnF at 1.4 Å, F₂ at 2.9 Å (the cut goes through a plane of F₂, and leaves it partly filled, with F)", "on_the_relaxed_bare_face": "each element's outermost atom lies at a depth of 0.0 Å for F, 1.2 Å for K and 1.2 Å for Zn", "note": "The lattice lengths are the unstrained crystal's, and the bare levels the strained film's.", "hse06_gap_eV": 6.38, "r2scan_rvv10_gap_without_spin_orbit_coupling_eV": 4.61, "spin_orbit_coupling_included": true, "bare_ionisation_energy_eV": 9.7, "bare_electron_affinity_eV": 3.32}, "fit": "1 cell of KZnF₃(110) on 1 of CaF₂(110), with [001] along [1-10], in 20.8 Å² and 65 atoms; the film is strained by −4.9% and −4.9% in the plane and +4.8% along its normal", "values": {"valence_offset_eV": 0.94, "conduction_offset_eV": -2.17, "work_of_separation_J_per_m2": 0.79, "shortest_distance_across_A": 2.25, "interface_dipole_eV": 1.87, "alignment": "straddling (type I), with the lower conduction edge in KZnF₃ and the higher valence edge in KZnF₃"}, "standard_errors": {}, "definitions": {"valence_offset_eV": "The film's valence edge less the substrate's.", "conduction_offset_eV": "The film's conduction edge less the substrate's.", "work_of_separation_J_per_m2": "The energy to part the interface into two relaxed slabs, with the film still strained.", "shortest_distance_across_A": "The shortest distance between an atom of the substrate and one of the film.", "interface_dipole_eV": "How far joining raises the film's levels against the substrate's, from where a common vacuum level puts them."}, "search": ["the learned potential PET-MAD, with D3's dispersion, relaxed 32 placings, and has a work of separation of 0.84 J/m² for this one", "CaF₂ ends, before relaxing and in one cell of its face, in CaF₂, CaF₂ at 1.9 Å", "KZnF₃ ends, before relaxing and in one cell of its face, in F, KZnF at 1.4 Å, F₂ at 2.9 Å (the cut goes through a plane of F₂, and leaves it partly filled, with F)"], "other_endings": [], "bonding": "shortest distance across 2.25 Å (F–Ca, the film's atom first); contacts within 1.17 times their covalent radii and 0.7 Å of both atoms' shortest: F–Ca 4.8 per nm² at 2.25 Å, K–F 9.6 per nm² at 2.66–2.83 Å", "structure": {"cell_A": [[3.837, 0.0, 0.0], [0.0, 5.427, 0.0], [0.0, 0.0, 53.76]], "symbols": "Ca F F Ca F F Ca F F Ca F F Ca F F Ca F F Ca F F Ca F F Ca F F Ca F F F K Zn F F F K Zn F F F K Zn F F F K Zn F F F K Zn F F F K Zn F F F K Zn F F", "substrate_atoms": 30, "positions_from_the_learned_potential_A": [[1.92, 2.71, 7.18], [0.0, 4.0, 7.0], [0.0, 1.43, 6.99], [0.0, 5.43, 8.85], [1.92, 1.35, 8.95], [1.92, 4.08, 8.96], [1.92, 2.71, 10.87], [0.0, 4.07, 10.84], [0.0, 1.35, 10.84], [0.0, 0.0, 12.77], [1.92, 1.36, 12.77], [1.92, 4.07, 12.77], [1.92, 2.71, 14.69], [0.0, 4.07, 14.69], [0.0, 1.36, 14.69], [0.0, 0.0, 16.6], [1.92, 1.36, 16.6], [1.92, 4.07, 16.6], [1.92, 2.71, 18.52], [0.0, 4.07, 18.52], [0.0, 1.36, 18.52], [3.84, 5.43, 20.42], [1.92, 1.36, 20.46], [1.92, 4.07, 20.44], [1.92, 2.72, 22.41], [0.0, 4.07, 22.33], [0.0, 1.37, 22.37], [3.84, 5.42, 24.16], [1.92, 1.38, 24.44], [1.92, 4.13, 24.22], [3.83, 4.37, 46.77], [1.92, 3.27, 45.58], [0.0, 0.37, 45.55], [1.92, 0.74, 45.72], [3.83, 1.83, 44.17], [3.84, 4.59, 43.95], [1.92, 0.43, 42.55], [3.84, 3.12, 42.59], [1.92, 3.11, 42.58], [3.84, 4.48, 41.09], [3.84, 1.76, 41.09], [1.92, 3.12, 39.6], [3.84, 0.41, 39.6], [1.92, 0.41, 39.6], [3.84, 1.76, 38.1], [3.84, 4.48, 38.1], [1.92, 0.41, 36.61], [3.84, 3.12, 36.61], [1.92, 3.12, 36.61], [3.84, 4.48, 35.11], [3.84, 1.76, 35.11], [1.92, 3.12, 33.62], [3.84, 0.41, 33.62], [1.92, 0.41, 33.62], [3.84, 1.76, 32.12], [3.84, 4.48, 32.12], [1.92, 0.43, 30.81], [0.0, 3.14, 30.54], [1.92, 3.06, 30.68], [3.84, 4.82, 29.46], [0.0, 2.21, 28.74], [1.92, 3.07, 26.64], [0.0, 0.45, 27.87], [1.92, 0.64, 27.66], [0.0, 4.73, 26.32]], "relaxed_positions_A": [[1.92, 2.71, 7.18], [0.0, 4.0, 7.0], [0.0, 1.43, 6.99], [0.0, 5.43, 8.85], [1.92, 1.35, 8.95], [1.92, 4.08, 8.96], [1.92, 2.71, 10.87], [0.0, 4.07, 10.84], [0.0, 1.35, 10.84], [0.0, 0.0, 12.77], [1.92, 1.36, 12.77], [1.92, 4.07, 12.77], [1.92, 2.71, 14.69], [0.0, 4.07, 14.69], [0.0, 1.36, 14.69], [0.0, 0.0, 16.6], [1.92, 1.36, 16.6], [1.92, 4.07, 16.6], [1.92, 2.71, 18.52], [0.0, 4.07, 18.52], [0.0, 1.36, 18.52], [3.84, 5.42, 20.42], [1.92, 1.35, 20.45], [1.92, 4.07, 20.44], [1.92, 2.72, 22.4], [-0.0, 4.06, 22.32], [-0.0, 1.37, 22.35], [3.84, 5.42, 24.16], [1.92, 1.38, 24.41], [1.92, 4.13, 24.2], [3.84, 4.37, 46.74], [1.92, 3.27, 45.55], [0.0, 0.37, 45.52], [1.92, 0.74, 45.7], [3.84, 1.84, 44.14], [3.84, 4.6, 43.92], [1.92, 0.43, 42.53], [3.84, 3.12, 42.57], [1.92, 3.11, 42.56], [3.84, 4.48, 41.07], [3.84, 1.76, 41.07], [1.92, 3.12, 39.57], [3.84, 0.41, 39.57], [1.92, 0.41, 39.57], [3.84, 1.76, 38.08], [3.84, 4.48, 38.08], [1.92, 0.41, 36.58], [3.84, 3.12, 36.58], [1.92, 3.12, 36.58], [3.84, 4.48, 35.09], [3.84, 1.76, 35.09], [1.92, 3.12, 33.59], [3.84, 0.41, 33.59], [1.92, 0.41, 33.59], [3.84, 1.76, 32.1], [3.84, 4.48, 32.1], [1.92, 0.43, 30.81], [0.0, 3.14, 30.52], [1.92, 3.06, 30.65], [3.84, 4.83, 29.44], [0.0, 2.22, 28.7], [1.92, 3.1, 26.66], [0.0, 0.46, 27.85], [1.92, 0.65, 27.6], [0.0, 4.73, 26.3]], "largest_force_eV_per_A": 0.012}, "notes_on_the_results": {"warnings": ["KZnF₃'s bare levels, and so the dipole, are those of its partly filled plane, and may be far from a real surface's. So may the line-up, where the crystals hardly bond."]}, "run_times": ["structure search with the learned potential PET-MAD and D3 (65 atoms): 121 s on 16 vCPUs (Intel Xeon).", "r²SCAN+rVV10 potentials and edges of a bulk crystal in our DFT code, 2 runs (3 to 5 atoms): 6 to 9 s each on 16 vCPUs (AMD EPYC, Intel Xeon).", "HSE06 band edges of a bulk crystal in our DFT code, 2 runs (3 to 5 atoms): 5 to 7 s each on 16 vCPUs (AMD EPYC, Intel Xeon).", "r²SCAN+rVV10 relaxation of a slab in our DFT code, 3 runs (30 to 65 atoms): 21 to 143 s each on 16 vCPUs (AMD EPYC).", "r²SCAN+rVV10 single point of a slab in our DFT code, 3 runs (30 to 65 atoms): 14 to 69 s each on 16 vCPUs (AMD EPYC, Intel Xeon)."]}